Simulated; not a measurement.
{"series": "Adsorption of MoF6 on α-Al₂O₃(0001), beyond DFT", "what_changes": "how the surface is ended", "about": "These values are gathered from the members' own records, and the series may have further members that aren't given here. A pair of members is compared in the methods that have both. The methods disagree on it if two put it in opposite orders, each by more than any stated margin, and it's otherwise too close to tell if one is within that margin. Signs are counted likewise. A percentage is null where the mean size is within the margin. Agreement between methods doesn't show that they're right.", "quantities": [{"quantity": "adsorption energy, in eV", "methods_and_checks": ["Plane-wave PAW DFT, with one adsorbate in a periodic slab's cell. A learned potential proposed the poses, r²SCAN+rVV10 relaxed the best, and the other functionals took its lowest structure, which they relaxed again on metals and left as it was elsewhere, so another form may be lower in them. Each value is for the lowest structure found in which the adsorbate stays whole, counted from the clean slab and the free adsorbate, and is negative for binding. A member that reacted in every start, or in effect in its lowest structure, is missing. Reactions weren't searched for and no barrier was calculated, so a member with no remark on a lower product may be only metastable too. Members can also differ in their cell, as each one's coverage shows, and unlike surfaces in their slab's thickness and in how fully they're ended. The methods beyond DFT are single points on r²SCAN+rVV10's structures. The RPA takes the whole slab and PBEsol's orbitals, and rSE adds renormalised single excitations. A CCSD(T)-corrected value is RPA+rSE's on the slab, or failing that r²SCAN+rVV10's, plus CCSD(T)'s difference from it on a capped cluster."], "members": [{"member": "bare α-Al₂O₃(0001)", "note": "0.7 per nm²; Mo bonded to the surface's O at 1.83 Å, with 1 Mo–F bond much stretched, with 1 Al–O bond of the slab opened; the search also met a lower product of a reaction, at -4.06 eV in r²SCAN+rVV10; in r²SCAN+rVV10 its class is unchecked against measurements; its own record has a doubt; in RPA+rSE its class is unchecked against measurements", "RPA+rSE": -2.02, "RPA": -2.05, "r²SCAN+rVV10": -2.32, "rev-vdW-DF2": -2.02, "RPBE-D3": -1.96, "HSE06-D3": -2.11, "ωB97M-V": -2.19}, {"member": "fluorinated α-Al₂O₃(0001), with 15.3 bridging F per nm²", "note": "0.7 per nm²; no bond to the surface; in r²SCAN+rVV10 its class is unchecked against measurements; in RPA+rSE its class is unchecked against measurements", "RPA+rSE": -0.24, "RPA": -0.18, "r²SCAN+rVV10": -0.28, "rev-vdW-DF2": -0.18, "RPBE-D3": -0.23, "HSE06-D3": -0.34, "ωB97M-V": -0.26}, {"member": "hydroxylated α-Al₂O₃(0001), with 15.3 bridging OH per nm²", "note": "0.7 per nm²; Mo bonded to the surface's O at 1.81 Å, hydrogen-bonded, with 1 Al–O and 1 O–H bonds of the slab opened; in r²SCAN+rVV10 its class is unchecked against measurements; in RPA+rSE its class is unchecked against measurements", "RPA+rSE": -1.2, "RPA": -1.15, "r²SCAN+rVV10": -1.47, "rev-vdW-DF2": -1.24, "RPBE-D3": -0.94, "HSE06-D3": -1.39, "ωB97M-V": -1.36}], "agreement": {"margin": 0.05, "all methods": {"on_each_member's_sign": {"agree": 3, "disagree": 0}, "on_each_pair's_order": {"agree": 3, "disagree": 0}}, "RPA against RPA+rSE": {"on_each_member's_sign": {"agree": 3, "disagree": 0}, "on_each_pair's_order": {"agree": 3, "disagree": 0}, "mean_difference": 0.0267, "mean_absolute_difference_as_percent_of_the_mean_size": 4.0, "mean_absolute_difference_in_changes_between_members_as_percent_of_their_mean_size": 5.1}, "r²SCAN+rVV10 against RPA+rSE": {"on_each_member's_sign": {"agree": 3, "disagree": 0}, "on_each_pair's_order": {"agree": 3, "disagree": 0}, "mean_difference": -0.203, "mean_absolute_difference_as_percent_of_the_mean_size": 17.6, "mean_absolute_difference_in_changes_between_members_as_percent_of_their_mean_size": 14.6}, "rev-vdW-DF2 against RPA+rSE": {"on_each_member's_sign": {"agree": 3, "disagree": 0}, "on_each_pair's_order": {"agree": 3, "disagree": 0}, "mean_difference": 0.00667, "mean_absolute_difference_as_percent_of_the_mean_size": 2.9, "mean_absolute_difference_in_changes_between_members_as_percent_of_their_mean_size": 5.6}, "RPBE-D3 against RPA+rSE": {"on_each_member's_sign": {"agree": 3, "disagree": 0}, "on_each_pair's_order": {"agree": 3, "disagree": 0}, "mean_difference": 0.11, "mean_absolute_difference_as_percent_of_the_mean_size": 9.5, "mean_absolute_difference_in_changes_between_members_as_percent_of_their_mean_size": 14.0}, "HSE06-D3 against RPA+rSE": {"on_each_member's_sign": {"agree": 3, "disagree": 0}, "on_each_pair's_order": {"agree": 3, "disagree": 0}, "mean_difference": -0.127, "mean_absolute_difference_as_percent_of_the_mean_size": 11.0, "mean_absolute_difference_in_changes_between_members_as_percent_of_their_mean_size": 5.6}, "ωB97M-V against RPA+rSE": {"on_each_member's_sign": {"agree": 3, "disagree": 0}, "on_each_pair's_order": {"agree": 3, "disagree": 0}, "mean_difference": -0.117, "mean_absolute_difference_as_percent_of_the_mean_size": 10.1, "mean_absolute_difference_in_changes_between_members_as_percent_of_their_mean_size": 8.4}}}]}